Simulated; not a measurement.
{"series": "Wet etching by OH⁻, with 3 further water molecules: Si(OH)₃ bound to another Si through O", "what_changes": "the group that leaves", "about": "These values are gathered from the members' own records, and the series may have further members that aren't given here. A pair of members is compared in the methods that have both. The methods disagree on it if two put it in opposite orders, each by more than any stated margin, and it's otherwise too close to tell if one is within that margin. Signs are counted likewise. A percentage is null where the mean size is within the margin. Agreement between methods doesn't show that they're right.", "quantities": [{"quantity": "the free-energy barrier at 25 °C, in kJ/mol, as the largest rise from the separate reactants, their complex or an intermediate", "methods_and_checks": ["Each cluster is a free molecule, whose name gives the bond that breaks after a dash, or as atoms 1 and 2 of its SMILES, and one step's rate isn't a film's etch rate. The functionals' values are def2-TZVPD single points by PySCF 2.15.1, in SMD water unless another continuum is named, on B3LYP-D4's structures, which a learned potential proposed, and with B3LYP-D4's vibrations. Any CCSD(T) is Psi4 1.11's DLPNO, with MP2's correction to the basis limit and ωB97M-V's solvation. The separate reactants are the cluster alone, and the etchant with its waters, each at 1 mol/L but for water, which is pure. Every method's barrier is along the path whose top is the lowest found by ωB97M-V, though it may start from a minimum beside that path, and every method's highest free energy is on that same path, which needn't be the lowest by the other methods. These calculations missed their check against measurements. ωB97M-V's barriers are 13 kJ/mol (17%) off on average for molecules in water, and order 49 of 53 clearly different pairs rightly, but its differences are about as far off as the measured ones are large. Against films' etch rates it's 27 kJ/mol (30%) off for Si, Ge and their compounds, and 44 (54%) too low for metals' oxides. It orders only 24 of 35 clear pairs of films rightly, and wrongly makes nitride faster than silica in dilute HF, and Ge slower than Si in H₂O₂.", "Water's own path also runs in such a bath, so a barrier above water's doesn't mean that this etchant slows the step."], "members": [{"member": "Si(OH)₃–OSiH₃", "note": "Associative.", "ωB97M-V": 55.4, "PBE0-D3(BJ)": 64.0, "LC-ωPBE-D3(BJ)": 59.8, "ωB97M-V in C-PCM": 52.2}, {"member": "Si(OH)₃–OSi(CH₃)₃", "note": "Associative.", "ωB97M-V": 49.8, "PBE0-D3(BJ)": 59.0, "r²SCAN-D4": 51.9, "LC-ωPBE-D3(BJ)": 55.2, "ωB97M-V in C-PCM": 48.7}, {"member": "Si(OH)₃–OSi(NH₂)₃", "note": "Associative.", "ωB97M-V": 56.2, "PBE0-D3(BJ)": 64.5, "r²SCAN-D4": 61.9, "LC-ωPBE-D3(BJ)": 59.2, "ωB97M-V in C-PCM": 56.0}, {"member": "Si(OH)₃–OSi(OSiH₃)₃", "note": "Associative.", "ωB97M-V": 52.2, "PBE0-D3(BJ)": 59.8, "r²SCAN-D4": 51.9, "LC-ωPBE-D3(BJ)": 54.5, "ωB97M-V in C-PCM": 40.1}, {"member": "Si(OH)₃–OSi(OH)₂F", "note": "Associative.", "ωB97M-V": 68.2, "PBE0-D3(BJ)": 67.8, "r²SCAN-D4": 59.5, "LC-ωPBE-D3(BJ)": 65.6, "ωB97M-V in C-PCM": 73.1}, {"member": "Si(OH)₃–OSi(OH)F₂", "note": "Associative.", "ωB97M-V": 69.7, "PBE0-D3(BJ)": 67.8, "r²SCAN-D4": 63.6, "LC-ωPBE-D3(BJ)": 64.6, "ωB97M-V in C-PCM": 73.5}, {"member": "Si(OH)₃–OSiF₃", "note": "Associative.", "ωB97M-V": 52.3, "PBE0-D3(BJ)": 56.3, "r²SCAN-D4": 50.9, "LC-ωPBE-D3(BJ)": 54.3, "ωB97M-V in C-PCM": 46.6}]}, {"quantity": "the path's highest free energy above the separate reactants at 25 °C, in kJ/mol", "methods_and_checks": ["Each cluster is a free molecule, whose name gives the bond that breaks after a dash, or as atoms 1 and 2 of its SMILES, and one step's rate isn't a film's etch rate. The functionals' values are def2-TZVPD single points by PySCF 2.15.1, in SMD water unless another continuum is named, on B3LYP-D4's structures, which a learned potential proposed, and with B3LYP-D4's vibrations. Any CCSD(T) is Psi4 1.11's DLPNO, with MP2's correction to the basis limit and ωB97M-V's solvation. The separate reactants are the cluster alone, and the etchant with its waters, each at 1 mol/L but for water, which is pure. Every method's barrier is along the path whose top is the lowest found by ωB97M-V, though it may start from a minimum beside that path, and every method's highest free energy is on that same path, which needn't be the lowest by the other methods. These calculations missed their check against measurements. ωB97M-V's barriers are 13 kJ/mol (17%) off on average for molecules in water, and order 49 of 53 clearly different pairs rightly, but its differences are about as far off as the measured ones are large. Against films' etch rates it's 27 kJ/mol (30%) off for Si, Ge and their compounds, and 44 (54%) too low for metals' oxides. It orders only 24 of 35 clear pairs of films rightly, and wrongly makes nitride faster than silica in dilute HF, and Ge slower than Si in H₂O₂.", "Water's own path also runs in such a bath, so a barrier above water's doesn't mean that this etchant slows the step."], "members": [{"member": "Si(OH)₃–OSiH₃", "ωB97M-V": 37.4, "PBE0-D3(BJ)": 42.7, "LC-ωPBE-D3(BJ)": 46.1, "CCSD(T)": 41.6, "ωB97M-V in C-PCM": 31.7}, {"member": "Si(OH)₃–OSi(CH₃)₃", "ωB97M-V": 40.9, "PBE0-D3(BJ)": 47.8, "r²SCAN-D4": 37.3, "LC-ωPBE-D3(BJ)": 51.3, "ωB97M-V in C-PCM": 40.9}, {"member": "Si(OH)₃–OSi(NH₂)₃", "ωB97M-V": 46.3, "PBE0-D3(BJ)": 50.4, "r²SCAN-D4": 44.6, "LC-ωPBE-D3(BJ)": 53.6, "ωB97M-V in C-PCM": 50.1}, {"member": "Si(OH)₃–OSi(OSiH₃)₃", "ωB97M-V": 35.3, "PBE0-D3(BJ)": 40.1, "r²SCAN-D4": 29.0, "LC-ωPBE-D3(BJ)": 43.4, "ωB97M-V in C-PCM": 24.4}, {"member": "Si(OH)₃–OSi(OH)₂F", "ωB97M-V": 24.6, "PBE0-D3(BJ)": 19.5, "r²SCAN-D4": 8.5, "LC-ωPBE-D3(BJ)": 26.5, "ωB97M-V in C-PCM": 21.2}, {"member": "Si(OH)₃–OSi(OH)F₂", "ωB97M-V": 18.5, "PBE0-D3(BJ)": 14.2, "r²SCAN-D4": 6.0, "LC-ωPBE-D3(BJ)": 20.4, "ωB97M-V in C-PCM": 15.7}, {"member": "Si(OH)₃–OSiF₃", "ωB97M-V": 26.4, "PBE0-D3(BJ)": 28.3, "r²SCAN-D4": 19.8, "LC-ωPBE-D3(BJ)": 33.0, "ωB97M-V in C-PCM": 18.7}]}]}